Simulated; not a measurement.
{"material": "amorphous Si₁₆As₁₃Se₇₁", "family": "chalcogenide glasses", "design": {"Ge": 0, "As": 13, "Sb": 0, "Si": 16, "Ga": 0, "chalcogens": {"Se": 100}}, "nominal_atomic_percent": {"Si": 16, "As": 13, "Se": 71.0}, "method": "One small cell of this glass, which a learned potential quenched from the melt. r²SCAN-D3 in the DFT code relaxed the atoms without spin, in a cell whose volume the potential had set, and HSE06 was run on the result. A gap lies between a cell's highest filled and lowest empty levels at Γ. The gap without tail states leaves about four orbitals per hundred atoms out of each band. The formation energy is from the elements' crystals, with no correction. The quench is many orders of magnitude faster than any real melt's, and the glass has no hydrogen or pores, so a deposited film may be denser or lighter. This composition may crystallise or unmix when it is really melted. In tests r²SCAN-D3 lowered the potential's resting cells by 20 to 75 meV/atom, so the potential's structures are approximate.", "check_against_measurements": "None of these values has been checked against measurements.", "atoms_in_the_cell": {"As": 10, "Se": 56, "Si": 13}, "shows_crystalline_order": false, "formation_energy_ev_per_atom": -0.193, "r2scan_gap_ev": 1.074, "r2scan_gap_without_tail_states_ev": 1.85, "hse06_gap_ev": 1.6, "hse06_gap_without_tail_states_ev": 2.411, "relaxation": {"converged": true, "steps": 18, "energy_change_ev": -1.611, "largest_force_left_ev_per_angstrom": 0.056}, "structure_from_the_learned_potential": {"cubic_cell_side_angstrom": 13.631, "positions_angstrom": {"As": [[9.403, 8.193, 8.548], [12.935, 8.193, 5.999], [11.381, 10.036, 6.722], [9.614, 10.378, 0.057], [7.315, 10.378, 9.76], [5.727, 4.638, 9.611], [7.342, 13.612, 10.239], [11.806, 5.587, 13.313], [3.822, 5.073, 3.058], [13.532, 8.774, 9.553]], "Se": [[1.583, 6.223, 11.407], [3.611, 12.929, 5.841], [6.794, 4.631, 7.431], [7.19, 11.966, 4.962], [6.612, 0.563, 4.239], [7.736, 8.263, 6.772], [0.317, 1.029, 5.188], [4.692, 8.452, 11.085], [5.661, 11.927, 10.566], [13.247, 2.645, 1.166], [10.414, 9.61, 11.527], [11.643, 10.281, 3.258], [9.607, 6.551, 0.11], [8.15, 7.001, 10.259], [8.65, 12.168, 8.833], [11.616, 6.042, 10.932], [10.622, 6.252, 7.758], [5.398, 6.58, 12.353], [0.792, 12.66, 1.405], [0.668, 4.912, 4.414], [1.743, 4.436, 6.442], [3.542, 3.027, 5.863], [9.114, 2.034, 6.191], [7.42, 9.376, 0.163], [10.117, 3.85, 2.882], [13.004, 7.506, 0.565], [0.615, 9.906, 11.56], [4.728, 2.425, 9.81], [5.326, 6.825, 2.345], [12.791, 10.814, 8.502], [3.31, 1.529, 2.632], [2.738, 8.671, 0.526], [7.362, 9.303, 2.517], [1.847, 1.476, 12.278], [12.371, 3.504, 7.618], [9.243, 2.751, 9.68], [2.081, 8.743, 8.524], [12.255, 13.234, 12.259], [2.823, 4.804, 0.853], [2.1, 6.65, 3.809], [6.133, 9.628, 7.758], [3.823, 5.713, 8.59], [3.563, 13.539, 12.782], [10.623, 0.168, 2.065], [6.066, 1.158, 8.26], [9.95, 2.342, 12.996], [4.323, 11.784, 2.361], [13.418, 8.817, 3.722], [11.904, 11.728, 5.097], [7.839, 3.626, 2.108], [8.453, 11.321, 3.11], [11.002, 6.832, 5.516], [8.624, 12.459, 12.864], [6.525, 3.395, 3.932], [1.639, 1.099, 8.449], [11.643, 0.14, 8.154]], "Si": [[2.319, 1.131, 6.262], [10.582, 2.137, 7.923], [0.143, 0.704, 13.617], [1.062, 8.011, 12.741], [10.987, 2.34, 1.411], [10.371, 0.144, 13.425], [2.976, 13.3, 1.344], [4.447, 13.557, 3.801], [3.965, 6.746, 0.511], [3.041, 7.302, 10.004], [7.803, 2.696, 7.912], [13.318, 1.443, 7.332], [9.911, 7.383, 11.65]]}}, "structure_relaxed_by_dft": {"cubic_cell_side_angstrom": 13.631, "positions_angstrom": {"As": [[8.886, 8.086, 7.932], [12.871, 8.258, 5.906], [11.627, 10.0, 7.163], [9.523, 10.47, 13.306], [7.0, 10.152, 9.27], [5.854, 4.63, 9.567], [7.172, 13.357, 9.864], [11.713, 5.678, 13.14], [3.79, 5.177, 3.338], [0.266, 8.906, 9.57]], "Se": [[1.811, 6.328, 11.437], [3.534, 12.702, 5.678], [6.715, 4.494, 7.319], [6.75, 11.711, 4.973], [6.7, 0.68, 4.299], [6.979, 7.908, 6.5], [0.208, 1.01, 5.35], [4.983, 8.445, 11.353], [5.441, 11.717, 10.242], [13.184, 2.654, 1.145], [10.009, 9.751, 11.02], [11.807, 10.615, 3.548], [9.553, 6.804, 13.421], [8.353, 6.641, 9.826], [8.419, 11.993, 8.41], [11.86, 6.378, 10.83], [10.089, 6.35, 6.745], [5.541, 6.569, 12.656], [0.857, 12.609, 1.475], [0.674, 4.756, 4.69], [1.754, 4.209, 6.68], [3.512, 2.785, 6.048], [9.274, 1.976, 6.198], [7.346, 9.613, 0.179], [10.294, 4.158, 2.814], [13.247, 7.116, 0.724], [0.457, 9.875, 11.777], [4.97, 2.311, 9.827], [5.221, 7.047, 2.77], [13.537, 10.922, 8.326], [3.394, 1.465, 2.675], [2.754, 8.675, 0.694], [8.001, 9.113, 2.398], [1.83, 1.582, 12.552], [12.391, 3.316, 8.014], [9.0, 2.54, 9.664], [2.544, 9.0, 8.776], [12.18, 13.303, 12.378], [3.192, 4.762, 1.015], [1.968, 6.598, 4.042], [5.569, 9.568, 7.45], [4.01, 5.834, 8.622], [3.508, 13.566, 12.75], [10.436, 0.306, 2.088], [5.917, 1.086, 8.038], [9.783, 2.505, 13.09], [4.489, 11.788, 2.243], [0.156, 9.534, 4.107], [11.477, 11.794, 5.547], [7.945, 4.138, 2.265], [8.485, 11.058, 3.566], [10.797, 7.546, 4.871], [8.581, 12.632, 12.67], [6.691, 3.358, 4.027], [1.675, 0.685, 8.509], [11.604, 13.595, 8.402]], "Si": [[2.288, 0.859, 6.297], [10.576, 1.963, 8.1], [0.103, 0.653, 0.133], [1.117, 7.985, 12.872], [10.914, 2.449, 1.457], [10.266, 0.303, 13.432], [3.05, 13.288, 1.338], [4.65, 13.49, 3.776], [4.089, 6.82, 0.8], [3.374, 7.393, 10.146], [7.767, 2.566, 7.746], [13.326, 1.25, 7.564], [9.916, 7.475, 11.286]]}}, "run_times": ["a learned potential's quench at 0.5 K/ps in LAMMPS, 4 melts to a run, 4 runs (400 atoms): 6,030 to 7,204 s each on 4 vCPUs (AMD EPYC).", "a learned potential's quench of 6 small cells in LAMMPS (80 atoms): 224 s on 4 vCPUs (AMD EPYC).", "r²SCAN-D3 relaxation, 6 runs (77 to 80 atoms): 104 to 556 s each on 16 vCPUs (AMD EPYC, Intel Xeon).", "r²SCAN-D3 single point, 6 runs (77 to 80 atoms): 7 to 31 s each on 16 vCPUs (AMD EPYC, Intel Xeon).", "HSE06 single point, 6 runs (77 to 80 atoms): 24 to 94 s each on 16 vCPUs (AMD EPYC, Intel Xeon)."]}